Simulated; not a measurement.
{"series": "Thermal ALD from Ru(cymene)(chd) and HCOOH", "what_changes": "the film or its face", "about": "These values are gathered from the members' own records, and the series may have further members that aren't given here. A pair of members is compared in the methods that have both. The methods disagree on it if two put it in opposite orders, each by more than any stated margin, and it's otherwise too close to tell if one is within that margin. Signs are counted likewise. A percentage is null where the mean size is within the margin. Agreement between methods doesn't show that they're right.", "quantities": [{"quantity": "the lowest temperature at which the film grows, limited or not, in K", "methods_and_checks": ["Our own mean-field simulations of thermal ALD on one face of the film, every 25 °C from 50 to 650 °C, with rate constants from plane-wave DFT: rev-vdW-DF2's structures and vibrations, and each functional's single points. Doses are 10 Pa of the precursor for 2 s and 100 Pa of each co-reactant for 10 s. optB88-vdW is close kin to rev-vdW-DF2, and RPBE has no dispersion, which can give a molecule a false barrier to landing. The model has only the film's own surface and buries free carbon only where a quantity says so, so it can miss the decomposition that ends a real window. It assumes that by-products never return, so that an uphill cycle can run, that a dose of Si or B limits itself, and that just one layer of a compound film can react in a cycle, and mixes freely. It also assumes that H and a co-reactant's own species don't crowd the precursor's, though in DFT's layers they do. Many windows rest on that, so a note gives rev-vdW-DF2's value with shared crowding where it differs. Each cycle has its own list of steps, whose choice can change a carbon-bearing precursor's growth hundreds of times, and decide whether there is any. A full layer can jam, since a step's products need their whole size in it, which can give a false lack of growth. Growth can be very sensitive to those sizes: making one residue 7% smaller cut one cycle's a hundredfold, and giving fragments that differ only in H their own sizes, in place of one, moved some onsets by over 200 K, in several functionals alike. Growth counts as the film's where it's near its composition, the precursor doesn't go on depositing with its residues, and no one foreign solid stays favoured, with over one atom a nm² of its foreign elements on the face, through all the doses (in unlimited growth, the precursor's) of the last cycle, or of most of the last ones where they swing. One usually is after some dose, so a real film may be impure. Growth doesn't count as self-limited where a longer dose of the precursor, or of a co-reactant with Al or Zn, was found to raise the deposit steeply, to several layers. All four functionals put every checked deposition from a halide, a carbonyl or RuO4 too far uphill, by about half of its enthalpy's mean size, so a lack of growth, or etching, may be false even where they agree. This model missed our pass mark against published processes (70% of each outcome right, and temperatures within 50 K, better than guessing their median and 75% in order). So did an earlier version, whose cases guided its changes. It ran at its own doses, on flat faces, and is fitted to no case, but wasn't built blind to any. Growth counted, self-limited or not, at any temperature that the paper tried, unless one foreign solid stayed favoured. The figures are rev-vdW-DF2's. Its new cases are too few for a pass. Of 6 processes that grew the metal, it grew it in 3, but all of those are just old cases with one more dose. In 6 that grew an oxide or a nitride, it grew no metal, but nothing else either. For 7 precursors, its temperatures of decomposition were a mean 219 K from the published ones (42% of the absolute temperature; +162 K with its sign), or 120 K (23%; +40 K) if their carbon can become graphite, against 85 K for guessing their median. Many of the published ones are only upper bounds, and one is disputed. On the old cases, which are no test of the changes, it grew the metal in 19 of the 24 that did (RPBE in 4, and rev-vdW-DF2 in 2 if every adsorbate crowds every other), and wrongly in 3 of the 11 that didn't. It was off by 78 K (16%; +58 K) in 18 lowest reported temperatures of growth, against 47 K for guessing, and by 267 K (50%; +255 K) in 8 of decomposition, or 126 K (24%; +37 K) with graphite, against 86 K. Temperatures outside 50 to 650 °C count as those ends, and without graphite 9 of the 15 precursors didn't decompose below 650 °C. Most of the processes that grew the metal burn the ligands of Ru, Rh or Ir, and none confirms the model's growth from a chloride, or of a silicide or an aluminide. The model also missed our pass mark on published processes for Co, Cu, Ni, Pt, W and four nitrides, with no silicide or aluminide among them. They were listed beforehand, but the model was then changed after runs on closely related cycles, and a few weren't calculated. In rev-vdW-DF2 it grew the metal in 13 of 15 that did (7 if every adsorbate crowds every other, and 4 in RPBE), though two of those were only a Cu precursor's own decomposition. The count stayed at 13 until more of nitrogen's steps were added, which made it 14, but that came after these results had been seen, so the gain is no test. It grew the metal in just 2 of 12 more that had been set aside as poorer tests. It grew a conducting nitride in 2 of 10 that did, and only from 450 °C. Of 28 that gave an oxide, another nitride or nothing, it wrongly grew the conductor in 11 (4 with that crowding), and nothing in 14. With O₂ or O₃ as the only co-reactant, all 12 processes of Co, Cu, Ni and W really gave oxides, but it gave the metal in 7. It was off by a mean 122 K (23% of the absolute temperature; +89 K with its sign) in 11 lowest reported temperatures of growth, most of all on the nitrides, against 79 K for guessing their median. In 11 temperatures of decomposition, many only bounds and none on Cu or Ni, it was off by 264 K (51%; +264 K), or 135 K (26%; +84 K) with graphite, against 66 K. Those figures count as 650 °C the 2 that didn't grow below that, and the 7 that didn't decompose (1 with graphite)."], "members": [{"member": "Ru(0001)", "note": "None up to 923 K in RPBE. With shared crowding, none. The cycles already deposit from 623 K in rev-vdW-DF2 (solid C), 648 K in r²SCAN+rVV10 (solid C) and 623 K in optB88-vdW (solid C), and only the favouring of that solid keeps this from counting. How much of it would form wasn't calculated. At 400 °C rev-vdW-DF2 favours solid C after Ru(cymene)(chd), by 0.85 eV an atom. The model keeps such atoms on top, for another dose to remove, so a real film may be less pure, or that solid. The precursor's carbon has no sink in the model's main runs, so any that stays shuts the face, and limits the growth by assumption. A lack of deposition by the precursor alone, or a window's upper end, is therefore no sign that it's stable. In the other limit, if its carbon can also become graphite with no barrier, which may be too easy, the precursor alone first goes on depositing at 250 °C in rev-vdW-DF2. Only bare C atoms and chains become graphite, so any other fragments can jam the face, and delay that by over 100 K.", "rev-vdW-DF2": 673.0, "r²SCAN+rVV10": 698.0, "optB88-vdW": 673.0}, {"member": "Ru(10-11)", "note": "None up to 923 K in RPBE. With shared crowding, none. The cycles already deposit from 573 K in rev-vdW-DF2 (solid C), 623 K in r²SCAN+rVV10 (solid C) and 548 K in optB88-vdW (solid C), and only the favouring of that solid keeps this from counting. How much of it would form wasn't calculated. At 375 °C rev-vdW-DF2 favours solid C after Ru(cymene)(chd), by 0.47 eV an atom. The model keeps such atoms on top, for another dose to remove, so a real film may be less pure, or that solid. The precursor's carbon has no sink in the model's main runs, so any that stays shuts the face, and limits the growth by assumption. A lack of deposition by the precursor alone, or a window's upper end, is therefore no sign that it's stable. In the other limit, if its carbon can also become graphite with no barrier, which may be too easy, the precursor alone first goes on depositing at 300 °C in rev-vdW-DF2. Only bare C atoms and chains become graphite, so any other fragments can jam the face, and delay that by over 100 K.", "rev-vdW-DF2": 598.0, "r²SCAN+rVV10": 673.0, "optB88-vdW": 598.0}, {"member": "Ru(10-15)", "note": "None up to 923 K in r²SCAN+rVV10. With shared crowding, none. The cycles already deposit from 723 K in rev-vdW-DF2 (solid C) and 723 K in r²SCAN+rVV10 (solid C), and only the favouring of that solid keeps this from counting. How much of it would form wasn't calculated. In the model all sites are alike, and each fragment and top has the best place that was found, so on this face every site can act as the step's edge, and the terraces have no paths of their own. As the precursor lands, a ligand already lets go of much of its hold on the metal, so its binding includes that, and its first barriers aren't those of the whole molecule. Whether a search finds such a form is partly chance, and can make similar precursors' binding differ by over 2 eV. The precursor's carbon has no sink in the model's main runs, so any that stays shuts the face, and limits the growth by assumption. A lack of deposition by the precursor alone, or a window's upper end, is therefore no sign that it's stable. In the other limit, if its carbon can also become graphite with no barrier, which may be too easy, the precursor alone first goes on depositing at 225 °C in rev-vdW-DF2. Only bare C atoms and chains become graphite, so any other fragments can jam the face, and delay that by over 100 K. Growth counts as self-limited at 650 °C in rev-vdW-DF2, though it's unlimited at a lower temperature. Only thresholds tell the two apart, so it may still rise in step with the dose. ", "rev-vdW-DF2": 923.0, "optB88-vdW": 448.0, "RPBE": 398.0}], "agreement": {"margin": 25.0, "all methods but RPBE": {"on_each_member's_sign": {"agree": 3, "disagree": 0}, "on_each_pair's_order": {"agree": 0, "disagree": 2, "too_close_to_tell": 1}}, "all methods": {"on_each_member's_sign": {"agree": 3, "disagree": 0}, "on_each_pair's_order": {"agree": 0, "disagree": 2, "too_close_to_tell": 1}}, "optB88-vdW against rev-vdW-DF2": {"on_each_member's_sign": {"agree": 3, "disagree": 0}, "on_each_pair's_order": {"agree": 1, "disagree": 2}, "mean_difference": -158.0, "mean_absolute_difference_as_percent_of_the_mean_size": 21.6, "mean_absolute_difference_in_changes_between_members_as_percent_of_their_mean_size": 146.2}, "r²SCAN+rVV10 against rev-vdW-DF2": {"on_each_member's_sign": {"agree": 2, "disagree": 0}, "on_each_pair's_order": {"agree": 0, "disagree": 0, "too_close_to_tell": 1}, "mean_difference": 50.0, "mean_absolute_difference_as_percent_of_the_mean_size": 7.9, "mean_absolute_difference_in_changes_between_members_as_percent_of_their_mean_size": 66.7}}}, {"quantity": "the lowest temperature at which one dose of the precursor by itself leaves a C atom a nm² in broken ligands, in K", "methods_and_checks": ["Our own mean-field simulations of thermal ALD on one face of the film, every 25 °C from 50 to 650 °C, with rate constants from plane-wave DFT: rev-vdW-DF2's structures and vibrations, and each functional's single points. Doses are 10 Pa of the precursor for 2 s and 100 Pa of each co-reactant for 10 s. optB88-vdW is close kin to rev-vdW-DF2, and RPBE has no dispersion, which can give a molecule a false barrier to landing. The model has only the film's own surface and buries free carbon only where a quantity says so, so it can miss the decomposition that ends a real window. It assumes that by-products never return, so that an uphill cycle can run, that a dose of Si or B limits itself, and that just one layer of a compound film can react in a cycle, and mixes freely. It also assumes that H and a co-reactant's own species don't crowd the precursor's, though in DFT's layers they do. Many windows rest on that, so a note gives rev-vdW-DF2's value with shared crowding where it differs. Each cycle has its own list of steps, whose choice can change a carbon-bearing precursor's growth hundreds of times, and decide whether there is any. A full layer can jam, since a step's products need their whole size in it, which can give a false lack of growth. Growth can be very sensitive to those sizes: making one residue 7% smaller cut one cycle's a hundredfold, and giving fragments that differ only in H their own sizes, in place of one, moved some onsets by over 200 K, in several functionals alike. Growth counts as the film's where it's near its composition, the precursor doesn't go on depositing with its residues, and no one foreign solid stays favoured, with over one atom a nm² of its foreign elements on the face, through all the doses (in unlimited growth, the precursor's) of the last cycle, or of most of the last ones where they swing. One usually is after some dose, so a real film may be impure. Growth doesn't count as self-limited where a longer dose of the precursor, or of a co-reactant with Al or Zn, was found to raise the deposit steeply, to several layers. All four functionals put every checked deposition from a halide, a carbonyl or RuO4 too far uphill, by about half of its enthalpy's mean size, so a lack of growth, or etching, may be false even where they agree. This model missed our pass mark against published processes (70% of each outcome right, and temperatures within 50 K, better than guessing their median and 75% in order). So did an earlier version, whose cases guided its changes. It ran at its own doses, on flat faces, and is fitted to no case, but wasn't built blind to any. Growth counted, self-limited or not, at any temperature that the paper tried, unless one foreign solid stayed favoured. The figures are rev-vdW-DF2's. Its new cases are too few for a pass. Of 6 processes that grew the metal, it grew it in 3, but all of those are just old cases with one more dose. In 6 that grew an oxide or a nitride, it grew no metal, but nothing else either. For 7 precursors, its temperatures of decomposition were a mean 219 K from the published ones (42% of the absolute temperature; +162 K with its sign), or 120 K (23%; +40 K) if their carbon can become graphite, against 85 K for guessing their median. Many of the published ones are only upper bounds, and one is disputed. On the old cases, which are no test of the changes, it grew the metal in 19 of the 24 that did (RPBE in 4, and rev-vdW-DF2 in 2 if every adsorbate crowds every other), and wrongly in 3 of the 11 that didn't. It was off by 78 K (16%; +58 K) in 18 lowest reported temperatures of growth, against 47 K for guessing, and by 267 K (50%; +255 K) in 8 of decomposition, or 126 K (24%; +37 K) with graphite, against 86 K. Temperatures outside 50 to 650 °C count as those ends, and without graphite 9 of the 15 precursors didn't decompose below 650 °C. Most of the processes that grew the metal burn the ligands of Ru, Rh or Ir, and none confirms the model's growth from a chloride, or of a silicide or an aluminide. The model also missed our pass mark on published processes for Co, Cu, Ni, Pt, W and four nitrides, with no silicide or aluminide among them. They were listed beforehand, but the model was then changed after runs on closely related cycles, and a few weren't calculated. In rev-vdW-DF2 it grew the metal in 13 of 15 that did (7 if every adsorbate crowds every other, and 4 in RPBE), though two of those were only a Cu precursor's own decomposition. The count stayed at 13 until more of nitrogen's steps were added, which made it 14, but that came after these results had been seen, so the gain is no test. It grew the metal in just 2 of 12 more that had been set aside as poorer tests. It grew a conducting nitride in 2 of 10 that did, and only from 450 °C. Of 28 that gave an oxide, another nitride or nothing, it wrongly grew the conductor in 11 (4 with that crowding), and nothing in 14. With O₂ or O₃ as the only co-reactant, all 12 processes of Co, Cu, Ni and W really gave oxides, but it gave the metal in 7. It was off by a mean 122 K (23% of the absolute temperature; +89 K with its sign) in 11 lowest reported temperatures of growth, most of all on the nitrides, against 79 K for guessing their median. In 11 temperatures of decomposition, many only bounds and none on Cu or Ni, it was off by 264 K (51%; +264 K), or 135 K (26%; +84 K) with graphite, against 66 K. Those figures count as 650 °C the 2 that didn't grow below that, and the 7 that didn't decompose (1 with graphite)."], "members": [{"member": "Ru(0001)", "note": "None up to 923 K in RPBE. Perhaps lower in rev-vdW-DF2, r²SCAN+rVV10 and optB88-vdW. The precursor's carbon has no sink in the model's main runs, so any that stays shuts the face, and limits the growth by assumption. A lack of deposition by the precursor alone, or a window's upper end, is therefore no sign that it's stable. In the other limit, if its carbon can also become graphite with no barrier, which may be too easy, the precursor alone first goes on depositing at 250 °C in rev-vdW-DF2. Only bare C atoms and chains become graphite, so any other fragments can jam the face, and delay that by over 100 K.", "rev-vdW-DF2": 323.0, "r²SCAN+rVV10": 323.0, "optB88-vdW": 323.0}, {"member": "Ru(10-11)", "note": "None up to 923 K in RPBE. Perhaps lower in rev-vdW-DF2, r²SCAN+rVV10 and optB88-vdW. The precursor's carbon has no sink in the model's main runs, so any that stays shuts the face, and limits the growth by assumption. A lack of deposition by the precursor alone, or a window's upper end, is therefore no sign that it's stable. In the other limit, if its carbon can also become graphite with no barrier, which may be too easy, the precursor alone first goes on depositing at 300 °C in rev-vdW-DF2. Only bare C atoms and chains become graphite, so any other fragments can jam the face, and delay that by over 100 K.", "rev-vdW-DF2": 323.0, "r²SCAN+rVV10": 323.0, "optB88-vdW": 323.0}, {"member": "Ru(10-15)", "note": "Perhaps lower in rev-vdW-DF2, r²SCAN+rVV10, optB88-vdW and RPBE. In the model all sites are alike, and each fragment and top has the best place that was found, so on this face every site can act as the step's edge, and the terraces have no paths of their own. As the precursor lands, a ligand already lets go of much of its hold on the metal, so its binding includes that, and its first barriers aren't those of the whole molecule. Whether a search finds such a form is partly chance, and can make similar precursors' binding differ by over 2 eV. The precursor's carbon has no sink in the model's main runs, so any that stays shuts the face, and limits the growth by assumption. A lack of deposition by the precursor alone, or a window's upper end, is therefore no sign that it's stable. In the other limit, if its carbon can also become graphite with no barrier, which may be too easy, the precursor alone first goes on depositing at 225 °C in rev-vdW-DF2. Only bare C atoms and chains become graphite, so any other fragments can jam the face, and delay that by over 100 K.", "rev-vdW-DF2": 323.0, "r²SCAN+rVV10": 323.0, "optB88-vdW": 323.0, "RPBE": 323.0}], "agreement": {"margin": 25.0, "all methods but RPBE": {"on_each_member's_sign": {"agree": 3, "disagree": 0}, "on_each_pair's_order": {"agree": 0, "disagree": 0, "too_close_to_tell": 3}}, "all methods": {"on_each_member's_sign": {"agree": 3, "disagree": 0}, "on_each_pair's_order": {"agree": 0, "disagree": 0, "too_close_to_tell": 3}}, "r²SCAN+rVV10 against rev-vdW-DF2": {"on_each_member's_sign": {"agree": 3, "disagree": 0}, "on_each_pair's_order": {"agree": 0, "disagree": 0, "too_close_to_tell": 3}, "mean_difference": 0.0, "mean_absolute_difference_as_percent_of_the_mean_size": 0.0, "mean_absolute_difference_in_changes_between_members_as_percent_of_their_mean_size": null}, "optB88-vdW against rev-vdW-DF2": {"on_each_member's_sign": {"agree": 3, "disagree": 0}, "on_each_pair's_order": {"agree": 0, "disagree": 0, "too_close_to_tell": 3}, "mean_difference": 0.0, "mean_absolute_difference_as_percent_of_the_mean_size": 0.0, "mean_absolute_difference_in_changes_between_members_as_percent_of_their_mean_size": null}}}, {"quantity": "the lowest temperature at which the precursor by itself goes on depositing if its carbon can also become graphite with no barrier, in K", "methods_and_checks": ["Our own mean-field simulations of thermal ALD on one face of the film, every 25 °C from 50 to 650 °C, with rate constants from plane-wave DFT: rev-vdW-DF2's structures and vibrations, and each functional's single points. Doses are 10 Pa of the precursor for 2 s and 100 Pa of each co-reactant for 10 s. optB88-vdW is close kin to rev-vdW-DF2, and RPBE has no dispersion, which can give a molecule a false barrier to landing. The model has only the film's own surface and buries free carbon only where a quantity says so, so it can miss the decomposition that ends a real window. It assumes that by-products never return, so that an uphill cycle can run, that a dose of Si or B limits itself, and that just one layer of a compound film can react in a cycle, and mixes freely. It also assumes that H and a co-reactant's own species don't crowd the precursor's, though in DFT's layers they do. Many windows rest on that, so a note gives rev-vdW-DF2's value with shared crowding where it differs. Each cycle has its own list of steps, whose choice can change a carbon-bearing precursor's growth hundreds of times, and decide whether there is any. A full layer can jam, since a step's products need their whole size in it, which can give a false lack of growth. Growth can be very sensitive to those sizes: making one residue 7% smaller cut one cycle's a hundredfold, and giving fragments that differ only in H their own sizes, in place of one, moved some onsets by over 200 K, in several functionals alike. Growth counts as the film's where it's near its composition, the precursor doesn't go on depositing with its residues, and no one foreign solid stays favoured, with over one atom a nm² of its foreign elements on the face, through all the doses (in unlimited growth, the precursor's) of the last cycle, or of most of the last ones where they swing. One usually is after some dose, so a real film may be impure. Growth doesn't count as self-limited where a longer dose of the precursor, or of a co-reactant with Al or Zn, was found to raise the deposit steeply, to several layers. All four functionals put every checked deposition from a halide, a carbonyl or RuO4 too far uphill, by about half of its enthalpy's mean size, so a lack of growth, or etching, may be false even where they agree. This model missed our pass mark against published processes (70% of each outcome right, and temperatures within 50 K, better than guessing their median and 75% in order). So did an earlier version, whose cases guided its changes. It ran at its own doses, on flat faces, and is fitted to no case, but wasn't built blind to any. Growth counted, self-limited or not, at any temperature that the paper tried, unless one foreign solid stayed favoured. The figures are rev-vdW-DF2's. Its new cases are too few for a pass. Of 6 processes that grew the metal, it grew it in 3, but all of those are just old cases with one more dose. In 6 that grew an oxide or a nitride, it grew no metal, but nothing else either. For 7 precursors, its temperatures of decomposition were a mean 219 K from the published ones (42% of the absolute temperature; +162 K with its sign), or 120 K (23%; +40 K) if their carbon can become graphite, against 85 K for guessing their median. Many of the published ones are only upper bounds, and one is disputed. On the old cases, which are no test of the changes, it grew the metal in 19 of the 24 that did (RPBE in 4, and rev-vdW-DF2 in 2 if every adsorbate crowds every other), and wrongly in 3 of the 11 that didn't. It was off by 78 K (16%; +58 K) in 18 lowest reported temperatures of growth, against 47 K for guessing, and by 267 K (50%; +255 K) in 8 of decomposition, or 126 K (24%; +37 K) with graphite, against 86 K. Temperatures outside 50 to 650 °C count as those ends, and without graphite 9 of the 15 precursors didn't decompose below 650 °C. Most of the processes that grew the metal burn the ligands of Ru, Rh or Ir, and none confirms the model's growth from a chloride, or of a silicide or an aluminide. The model also missed our pass mark on published processes for Co, Cu, Ni, Pt, W and four nitrides, with no silicide or aluminide among them. They were listed beforehand, but the model was then changed after runs on closely related cycles, and a few weren't calculated. In rev-vdW-DF2 it grew the metal in 13 of 15 that did (7 if every adsorbate crowds every other, and 4 in RPBE), though two of those were only a Cu precursor's own decomposition. The count stayed at 13 until more of nitrogen's steps were added, which made it 14, but that came after these results had been seen, so the gain is no test. It grew the metal in just 2 of 12 more that had been set aside as poorer tests. It grew a conducting nitride in 2 of 10 that did, and only from 450 °C. Of 28 that gave an oxide, another nitride or nothing, it wrongly grew the conductor in 11 (4 with that crowding), and nothing in 14. With O₂ or O₃ as the only co-reactant, all 12 processes of Co, Cu, Ni and W really gave oxides, but it gave the metal in 7. It was off by a mean 122 K (23% of the absolute temperature; +89 K with its sign) in 11 lowest reported temperatures of growth, most of all on the nitrides, against 79 K for guessing their median. In 11 temperatures of decomposition, many only bounds and none on Cu or Ni, it was off by 264 K (51%; +264 K), or 135 K (26%; +84 K) with graphite, against 66 K. Those figures count as 650 °C the 2 that didn't grow below that, and the 7 that didn't decompose (1 with graphite)."], "members": [{"member": "Ru(0001)", "note": "No temperature can be given in RPBE. The precursor's carbon has no sink in the model's main runs, so any that stays shuts the face, and limits the growth by assumption. A lack of deposition by the precursor alone, or a window's upper end, is therefore no sign that it's stable. In the other limit, if its carbon can also become graphite with no barrier, which may be too easy, the precursor alone first goes on depositing at 250 °C in rev-vdW-DF2. Only bare C atoms and chains become graphite, so any other fragments can jam the face, and delay that by over 100 K.", "rev-vdW-DF2": 523.0, "r²SCAN+rVV10": 573.0, "optB88-vdW": 498.0}, {"member": "Ru(10-11)", "note": "No temperature can be given in RPBE. The precursor's carbon has no sink in the model's main runs, so any that stays shuts the face, and limits the growth by assumption. A lack of deposition by the precursor alone, or a window's upper end, is therefore no sign that it's stable. In the other limit, if its carbon can also become graphite with no barrier, which may be too easy, the precursor alone first goes on depositing at 300 °C in rev-vdW-DF2. Only bare C atoms and chains become graphite, so any other fragments can jam the face, and delay that by over 100 K.", "rev-vdW-DF2": 573.0, "r²SCAN+rVV10": 623.0, "optB88-vdW": 573.0}, {"member": "Ru(10-15)", "note": "With shared crowding, 423 K. In the model all sites are alike, and each fragment and top has the best place that was found, so on this face every site can act as the step's edge, and the terraces have no paths of their own. As the precursor lands, a ligand already lets go of much of its hold on the metal, so its binding includes that, and its first barriers aren't those of the whole molecule. Whether a search finds such a form is partly chance, and can make similar precursors' binding differ by over 2 eV. The precursor's carbon has no sink in the model's main runs, so any that stays shuts the face, and limits the growth by assumption. A lack of deposition by the precursor alone, or a window's upper end, is therefore no sign that it's stable. In the other limit, if its carbon can also become graphite with no barrier, which may be too easy, the precursor alone first goes on depositing at 225 °C in rev-vdW-DF2. Only bare C atoms and chains become graphite, so any other fragments can jam the face, and delay that by over 100 K.", "rev-vdW-DF2": 498.0, "r²SCAN+rVV10": 548.0, "optB88-vdW": 448.0, "RPBE": 398.0}], "agreement": {"margin": 25.0, "all methods but RPBE": {"on_each_member's_sign": {"agree": 3, "disagree": 0}, "on_each_pair's_order": {"agree": 2, "disagree": 0, "too_close_to_tell": 1}}, "all methods": {"on_each_member's_sign": {"agree": 3, "disagree": 0}, "on_each_pair's_order": {"agree": 2, "disagree": 0, "too_close_to_tell": 1}}, "r²SCAN+rVV10 against rev-vdW-DF2": {"on_each_member's_sign": {"agree": 3, "disagree": 0}, "on_each_pair's_order": {"agree": 2, "disagree": 0, "too_close_to_tell": 1}, "mean_difference": 50.0, "mean_absolute_difference_as_percent_of_the_mean_size": 9.4, "mean_absolute_difference_in_changes_between_members_as_percent_of_their_mean_size": 0.0}, "optB88-vdW against rev-vdW-DF2": {"on_each_member's_sign": {"agree": 3, "disagree": 0}, "on_each_pair's_order": {"agree": 2, "disagree": 0, "too_close_to_tell": 1}, "mean_difference": -25.0, "mean_absolute_difference_as_percent_of_the_mean_size": 4.7, "mean_absolute_difference_in_changes_between_members_as_percent_of_their_mean_size": 66.7}}}, {"quantity": "the width of the film's window of self-limited growth up to 400 °C, in K (25 for each temperature in it)", "methods_and_checks": ["Our own mean-field simulations of thermal ALD on one face of the film, every 25 °C from 50 to 650 °C, with rate constants from plane-wave DFT: rev-vdW-DF2's structures and vibrations, and each functional's single points. Doses are 10 Pa of the precursor for 2 s and 100 Pa of each co-reactant for 10 s. optB88-vdW is close kin to rev-vdW-DF2, and RPBE has no dispersion, which can give a molecule a false barrier to landing. The model has only the film's own surface and buries free carbon only where a quantity says so, so it can miss the decomposition that ends a real window. It assumes that by-products never return, so that an uphill cycle can run, that a dose of Si or B limits itself, and that just one layer of a compound film can react in a cycle, and mixes freely. It also assumes that H and a co-reactant's own species don't crowd the precursor's, though in DFT's layers they do. Many windows rest on that, so a note gives rev-vdW-DF2's value with shared crowding where it differs. Each cycle has its own list of steps, whose choice can change a carbon-bearing precursor's growth hundreds of times, and decide whether there is any. A full layer can jam, since a step's products need their whole size in it, which can give a false lack of growth. Growth can be very sensitive to those sizes: making one residue 7% smaller cut one cycle's a hundredfold, and giving fragments that differ only in H their own sizes, in place of one, moved some onsets by over 200 K, in several functionals alike. Growth counts as the film's where it's near its composition, the precursor doesn't go on depositing with its residues, and no one foreign solid stays favoured, with over one atom a nm² of its foreign elements on the face, through all the doses (in unlimited growth, the precursor's) of the last cycle, or of most of the last ones where they swing. One usually is after some dose, so a real film may be impure. Growth doesn't count as self-limited where a longer dose of the precursor, or of a co-reactant with Al or Zn, was found to raise the deposit steeply, to several layers. All four functionals put every checked deposition from a halide, a carbonyl or RuO4 too far uphill, by about half of its enthalpy's mean size, so a lack of growth, or etching, may be false even where they agree. This model missed our pass mark against published processes (70% of each outcome right, and temperatures within 50 K, better than guessing their median and 75% in order). So did an earlier version, whose cases guided its changes. It ran at its own doses, on flat faces, and is fitted to no case, but wasn't built blind to any. Growth counted, self-limited or not, at any temperature that the paper tried, unless one foreign solid stayed favoured. The figures are rev-vdW-DF2's. Its new cases are too few for a pass. Of 6 processes that grew the metal, it grew it in 3, but all of those are just old cases with one more dose. In 6 that grew an oxide or a nitride, it grew no metal, but nothing else either. For 7 precursors, its temperatures of decomposition were a mean 219 K from the published ones (42% of the absolute temperature; +162 K with its sign), or 120 K (23%; +40 K) if their carbon can become graphite, against 85 K for guessing their median. Many of the published ones are only upper bounds, and one is disputed. On the old cases, which are no test of the changes, it grew the metal in 19 of the 24 that did (RPBE in 4, and rev-vdW-DF2 in 2 if every adsorbate crowds every other), and wrongly in 3 of the 11 that didn't. It was off by 78 K (16%; +58 K) in 18 lowest reported temperatures of growth, against 47 K for guessing, and by 267 K (50%; +255 K) in 8 of decomposition, or 126 K (24%; +37 K) with graphite, against 86 K. Temperatures outside 50 to 650 °C count as those ends, and without graphite 9 of the 15 precursors didn't decompose below 650 °C. Most of the processes that grew the metal burn the ligands of Ru, Rh or Ir, and none confirms the model's growth from a chloride, or of a silicide or an aluminide. The model also missed our pass mark on published processes for Co, Cu, Ni, Pt, W and four nitrides, with no silicide or aluminide among them. They were listed beforehand, but the model was then changed after runs on closely related cycles, and a few weren't calculated. In rev-vdW-DF2 it grew the metal in 13 of 15 that did (7 if every adsorbate crowds every other, and 4 in RPBE), though two of those were only a Cu precursor's own decomposition. The count stayed at 13 until more of nitrogen's steps were added, which made it 14, but that came after these results had been seen, so the gain is no test. It grew the metal in just 2 of 12 more that had been set aside as poorer tests. It grew a conducting nitride in 2 of 10 that did, and only from 450 °C. Of 28 that gave an oxide, another nitride or nothing, it wrongly grew the conductor in 11 (4 with that crowding), and nothing in 14. With O₂ or O₃ as the only co-reactant, all 12 processes of Co, Cu, Ni and W really gave oxides, but it gave the metal in 7. It was off by a mean 122 K (23% of the absolute temperature; +89 K with its sign) in 11 lowest reported temperatures of growth, most of all on the nitrides, against 79 K for guessing their median. In 11 temperatures of decomposition, many only bounds and none on Cu or Ni, it was off by 264 K (51%; +264 K), or 135 K (26%; +84 K) with graphite, against 66 K. Those figures count as 650 °C the 2 that didn't grow below that, and the 7 that didn't decompose (1 with graphite)."], "members": [{"member": "Ru(0001)", "note": "With shared crowding, 0 K. The precursor's own deposition leaves 0 K of rev-vdW-DF2's window if its carbon can also become graphite with no barrier. At 400 °C rev-vdW-DF2 favours solid C after Ru(cymene)(chd), by 0.85 eV an atom. The model keeps such atoms on top, for another dose to remove, so a real film may be less pure, or that solid. The precursor's carbon has no sink in the model's main runs, so any that stays shuts the face, and limits the growth by assumption. A lack of deposition by the precursor alone, or a window's upper end, is therefore no sign that it's stable. In the other limit, if its carbon can also become graphite with no barrier, which may be too easy, the precursor alone first goes on depositing at 250 °C in rev-vdW-DF2. Only bare C atoms and chains become graphite, so any other fragments can jam the face, and delay that by over 100 K.", "rev-vdW-DF2": 25.0, "r²SCAN+rVV10": 0.0, "optB88-vdW": 25.0, "RPBE": 0.0}, {"member": "Ru(10-11)", "note": "With shared crowding, 0 K. The precursor's own deposition leaves 0 K of rev-vdW-DF2's window if its carbon can also become graphite with no barrier. At 375 °C rev-vdW-DF2 favours solid C after Ru(cymene)(chd), by 0.47 eV an atom. The model keeps such atoms on top, for another dose to remove, so a real film may be less pure, or that solid. The precursor's carbon has no sink in the model's main runs, so any that stays shuts the face, and limits the growth by assumption. A lack of deposition by the precursor alone, or a window's upper end, is therefore no sign that it's stable. In the other limit, if its carbon can also become graphite with no barrier, which may be too easy, the precursor alone first goes on depositing at 300 °C in rev-vdW-DF2. Only bare C atoms and chains become graphite, so any other fragments can jam the face, and delay that by over 100 K.", "rev-vdW-DF2": 100.0, "r²SCAN+rVV10": 25.0, "optB88-vdW": 100.0, "RPBE": 0.0}, {"member": "Ru(10-15)", "note": "In the model all sites are alike, and each fragment and top has the best place that was found, so on this face every site can act as the step's edge, and the terraces have no paths of their own. As the precursor lands, a ligand already lets go of much of its hold on the metal, so its binding includes that, and its first barriers aren't those of the whole molecule. Whether a search finds such a form is partly chance, and can make similar precursors' binding differ by over 2 eV. The precursor's carbon has no sink in the model's main runs, so any that stays shuts the face, and limits the growth by assumption. A lack of deposition by the precursor alone, or a window's upper end, is therefore no sign that it's stable. In the other limit, if its carbon can also become graphite with no barrier, which may be too easy, the precursor alone first goes on depositing at 225 °C in rev-vdW-DF2. Only bare C atoms and chains become graphite, so any other fragments can jam the face, and delay that by over 100 K. Growth counts as self-limited at 650 °C in rev-vdW-DF2, though it's unlimited at a lower temperature. Only thresholds tell the two apart, so it may still rise in step with the dose. ", "rev-vdW-DF2": 0.0, "r²SCAN+rVV10": 0.0, "optB88-vdW": 0.0, "RPBE": 0.0}], "agreement": {"margin": 25.0, "all methods but RPBE": {"on_each_member's_sign": {"agree": 0, "disagree": 0, "too_close_to_tell": 3}, "on_each_pair's_order": {"agree": 0, "disagree": 0, "too_close_to_tell": 3}}, "all methods": {"on_each_member's_sign": {"agree": 0, "disagree": 0, "too_close_to_tell": 3}, "on_each_pair's_order": {"agree": 0, "disagree": 0, "too_close_to_tell": 3}}, "r²SCAN+rVV10 against rev-vdW-DF2": {"on_each_member's_sign": {"agree": 0, "disagree": 0, "too_close_to_tell": 3}, "on_each_pair's_order": {"agree": 0, "disagree": 0, "too_close_to_tell": 3}, "mean_difference": -33.3, "mean_absolute_difference_as_percent_of_the_mean_size": 80.0, "mean_absolute_difference_in_changes_between_members_as_percent_of_their_mean_size": 75.0}, "optB88-vdW against rev-vdW-DF2": {"on_each_member's_sign": {"agree": 1, "disagree": 0, "too_close_to_tell": 2}, "on_each_pair's_order": {"agree": 2, "disagree": 0, "too_close_to_tell": 1}, "mean_difference": 0.0, "mean_absolute_difference_as_percent_of_the_mean_size": 0.0, "mean_absolute_difference_in_changes_between_members_as_percent_of_their_mean_size": 0.0}, "RPBE against rev-vdW-DF2": {"on_each_member's_sign": {"agree": 0, "disagree": 0, "too_close_to_tell": 3}, "on_each_pair's_order": {"agree": 0, "disagree": 0, "too_close_to_tell": 3}, "mean_difference": -41.7, "mean_absolute_difference_as_percent_of_the_mean_size": 100.0, "mean_absolute_difference_in_changes_between_members_as_percent_of_their_mean_size": 100.0}}}]}